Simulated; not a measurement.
{"series": "Adsorption of SiH3(NMe2) on wurtzite ZnO(10-10)", "what_changes": "how the surface is ended", "about": "These values are gathered from the members' own records, and the series may have further members that aren't given here. A pair of members is compared in the methods that have both. The methods disagree on it if two put it in opposite orders, each by more than any stated margin, and it's otherwise too close to tell if one is within that margin. Signs are counted likewise. A percentage is null where the mean size is within the margin. Agreement between methods doesn't show that they're right.", "quantities": [{"quantity": "adsorption energy, in eV", "methods_and_checks": ["Plane-wave PAW DFT, with one adsorbate in a periodic slab's cell. A learned potential proposed the poses, r²SCAN+rVV10 relaxed the best, and the other functionals took its lowest structure, which they relaxed again on metals and left as it was elsewhere, so another form may be lower in them. Each value is for the lowest structure found in which the adsorbate stays whole, counted from the clean slab and the free adsorbate, and is negative for binding. A member that reacted in every start, or in effect in its lowest structure, is missing. Reactions weren't searched for and no barrier was calculated, so a member with no remark on a lower product may be only metastable too. Members can also differ in their cell, as each one's coverage shows, and unlike surfaces in their slab's thickness and in how fully they're ended."], "members": [{"member": "bare wurtzite ZnO(10-10)", "note": "0.7 per nm²; N bonded to the surface's Zn at 2.08 Å; the search also met a lower product of a reaction, at -2.73 eV in r²SCAN+rVV10; its class is unchecked against measurements", "r²SCAN+rVV10": -1.51, "rev-vdW-DF2": -1.31, "RPBE-D3": -1.45, "HSE06-D3": -1.48, "ωB97M-V": -1.51}, {"member": "fluorinated wurtzite ZnO(10-10), with 11.9 F per nm²", "note": "0.7 per nm²; N bonded to the surface's Zn at 2.04 Å, with 1 Zn–O bond of the slab opened; counted from a metastable form of the clean slab; the search also met a lower product of a reaction, at -1.55 eV in r²SCAN+rVV10; its class is unchecked against measurements", "r²SCAN+rVV10": -1.34, "rev-vdW-DF2": -1.25, "RPBE-D3": -1.25, "HSE06-D3": -1.32, "ωB97M-V": -1.36}, {"member": "hydroxylated wurtzite ZnO(10-10), with 3.0 terminal OH, 3.0 bridging OH and 3.0 H₂O per nm²", "note": "0.7 per nm²; hydrogen-bonded; the search also met a lower product of a reaction, at -0.82 eV in r²SCAN+rVV10; its class is unchecked against measurements", "r²SCAN+rVV10": -0.59, "rev-vdW-DF2": -0.5, "RPBE-D3": -0.57, "HSE06-D3": -0.59, "ωB97M-V": -0.57}], "agreement": {"margin": 0.05, "all methods": {"on_each_member's_sign": {"agree": 3, "disagree": 0}, "on_each_pair's_order": {"agree": 3, "disagree": 0}}, "rev-vdW-DF2 against r²SCAN+rVV10": {"on_each_member's_sign": {"agree": 3, "disagree": 0}, "on_each_pair's_order": {"agree": 3, "disagree": 0}, "mean_difference": 0.127, "mean_absolute_difference_as_percent_of_the_mean_size": 11.0, "mean_absolute_difference_in_changes_between_members_as_percent_of_their_mean_size": 12.0}, "RPBE-D3 against r²SCAN+rVV10": {"on_each_member's_sign": {"agree": 3, "disagree": 0}, "on_each_pair's_order": {"agree": 3, "disagree": 0}, "mean_difference": 0.0567, "mean_absolute_difference_as_percent_of_the_mean_size": 4.9, "mean_absolute_difference_in_changes_between_members_as_percent_of_their_mean_size": 7.6}, "HSE06-D3 against r²SCAN+rVV10": {"on_each_member's_sign": {"agree": 3, "disagree": 0}, "on_each_pair's_order": {"agree": 3, "disagree": 0}, "mean_difference": 0.0167, "mean_absolute_difference_as_percent_of_the_mean_size": 1.5, "mean_absolute_difference_in_changes_between_members_as_percent_of_their_mean_size": 3.3}, "ωB97M-V against r²SCAN+rVV10": {"on_each_member's_sign": {"agree": 3, "disagree": 0}, "on_each_pair's_order": {"agree": 3, "disagree": 0}, "mean_difference": 0.0, "mean_absolute_difference_as_percent_of_the_mean_size": 1.2, "mean_absolute_difference_in_changes_between_members_as_percent_of_their_mean_size": 4.3}}}]}